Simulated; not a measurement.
{"material": "Pca2₁ Bi₂WO₆(010) on I4/mmm Sr₂ZnN₂(001)", "family": "junctions of semiconductors and insulators", "design": {"substrate": "Sr2ZnN2", "film": "Bi2WO6", "fit": 1}, "method": "Our DFT code. r²SCAN+rVV10 with PAW at 480 eV and a dipole correction, on two stoichiometric slabs that meet at one interface, in vacuum. A metal's slab is about 12 Å thick, and another's about 18 to 22 Å, or less in the densest crystals. The learned potential PET-MAD, with D3, thins the strained film, relaxes each slab's far face, and searches the placings of a few stored endings. It moves a magnetic metal, and some other magnets, only as a whole, and those thin as a usual metal does. For up to three pairs of endings, DFT then relaxes up to 6 Å on each side of the interface, with the rest of the film rigid, and the same atoms of each slab alone. The values are those of the pair with the highest work of separation less the cost of its two cuts, which is the potential's less what the bare slabs gain in DFT. Band edges are the unstrained bulk crystals' in HSE06, plus spin–orbit shifts from r²SCAN in VASP where an element is as heavy as Cu (in a magnet, only with Se, Br, Te or I). They are lined up by the atoms' potentials in each slab's middle, and followed to the interface along any field there. Where a metal's carriers enter r²SCAN's own bands, they are read just behind the relaxed atoms. The crystals were relaxed once beforehand in VASP's r²SCAN+rVV10, and PET-MAD ranked their faces.", "check_against_measurements": {"summary": "The valence offsets were compared with published measurements on 103 pairs, whatever face was measured, and the conduction offsets on 40, many of them derived from measured gaps. They were 0.91 and 0.93 eV off (root mean square). Half of the valence offsets were within 0.38 eV, but 19 missed by over 1 eV, and the worst by 3.9 eV. Sorted afterwards, those with a face that is said to be made neutral by a partly filled plane, or with a warning of a field, did no better than predicting no change, and those with a gap of over 6 eV were about 1.2 eV off. The work and the dipole are unchecked. About a fifth of the library was added after this comparison: most of its magnets, ordered alloys and semimetals, every crystal of over 24 atoms, and those with Pr, Nd or a noble gas.", "properties": {"valence offset": {"bar": "missed, with a mean error in a change of 0.92 eV, against a bar of 0.35 and 1.76 for predicting no change", "least_change_taken_as_resolved": "0.95 eV"}, "conduction offset": {"bar": "missed, with a mean error in a change of 0.70 eV, against a bar of 0.35 and 1.42 for predicting no change", "least_change_taken_as_resolved": "0.95 eV"}}}, "known_limit": "Our DFT code often warns that a k-mesh, which is shifted off Γ, lacks the crystal's symmetry. For 107 bulk crystals with that warning, the HSE06 gaps were within 0.1 eV of VASP's. Its effect on the slabs is untested.", "no_result": "The band edges of bulk Bi₂WO₆ couldn't be calculated, so no DFT was run on the interface. The electrons did not reach self-consistency.", "run_times": ["r²SCAN+rVV10 potentials and edges of a bulk crystal in our DFT code, 2 runs (5 to 36 atoms): 4 to 12 s each on 16 vCPUs (AMD EPYC).", "HSE06 band edges of a bulk crystal in our DFT code (5 atoms): 6 s on 16 vCPUs (AMD EPYC).", "HSE06 band edges of a bulk crystal in our DFT code (36 atoms): 23 s on 60 vCPUs (AMD EPYC).", "structure search with the learned potential PET-MAD and D3 (112 atoms): 498 s on 16 vCPUs (AMD EPYC)."]}